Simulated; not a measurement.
{"solid": "HfP", "about": "A crystal that was calculated as a possible film or rival in conductors' atomic layer deposition. It may be unstable, or no solid at these temperatures. It was relaxed from a database's structure, with no shaking. No other forms were searched, so this needn't be the lowest or the usual one.", "method": "Plane-wave PAW DFT, with no Hubbard U or spin–orbit coupling. rev-vdW-DF2 made the structures, and the other functionals are single points on those. Each energy had a search for lower electronic states, and is extrapolated to no smearing. optB88-vdW is close kin to rev-vdW-DF2, so their agreement shows little, and RPBE has no dispersion, which leaves layered and molecular crystals strained or unbound. Every functional's thermal terms come from rev-vdW-DF2's harmonic phonons (by phonopy), at a fixed volume, with no electronic, magnetic or configurational entropy. Melting, sublimation and other changes of phase are ignored.", "lab_check": "This sort of solid hasn't been checked against measurements here.", "formation_in_eV_an_atom": {"from": "solid Hf and black phosphorus", "static_energy": {"rev-vdW-DF2": -1.335, "r²SCAN+rVV10": -1.458, "optB88-vdW": -1.328, "RPBE": -1.283}, "agreement_on_that": "The methods agree on the sign, and range over 0.18 eV an atom, or 13% of their mean.", "enthalpy_at_298_K": {"rev-vdW-DF2": -1.333, "r²SCAN+rVV10": -1.456, "optB88-vdW": -1.326, "RPBE": -1.281}, "free_energy_at_200_°C": {"rev-vdW-DF2": -1.307, "r²SCAN+rVV10": -1.43, "optB88-vdW": -1.3, "RPBE": -1.255}, "free_energy_at_300_°C": {"rev-vdW-DF2": -1.302, "r²SCAN+rVV10": -1.425, "optB88-vdW": -1.295, "RPBE": -1.249}, "free_energy_at_400_°C": {"rev-vdW-DF2": -1.296, "r²SCAN+rVV10": -1.419, "optB88-vdW": -1.289, "RPBE": -1.244}}, "in_rev-vdW-DF2": {"space_group": "P6_3/mmc (194)", "volume_in_Å³_an_atom": 17.91, "shortest_distances_in_Å": {"Hf–Hf": 3.313, "Hf–P": 2.554}, "structure": {"cell": {"a_Å": 3.656, "b_Å": 3.656, "c_Å": 12.376, "alpha": 90.0, "beta": 90.0, "gamma": 120.0}, "fractional_positions": "Hf 0.3333 0.6667 0.3838; Hf 0.6667 0.3333 0.8838; Hf 0.6667 0.3333 0.6162; Hf 0.3333 0.6667 0.1162; P 0.6667 0.3333 0.2500; P 0.3333 0.6667 0.7500; P 0.0000 0.0000 0.5000; P 0.0000 0.0000 0.0000"}, "phonons": {"atoms_in_the_supercell": 56, "highest_in_cm⁻¹_with_no_LO–TO_splitting": 405, "zero_point_energy_in_eV_an_atom": 0.042, "entropy_at_298_K_in_J/K_a_mole_of_formula_units": 57.2}}, "run_times": ["rev-vdW-DF2 relaxation of a crystal (8 atoms): 16 s on 16 vCPUs (Intel Xeon).", "rev-vdW-DF2 single point, with a search for lower electronic states (8 atoms): 42 s on 16 vCPUs (Intel Xeon).", "r²SCAN+rVV10 single point, with a search for lower electronic states (8 atoms): 27 s on 16 vCPUs (AMD EPYC).", "optB88-vdW single point, with a search for lower electronic states (8 atoms): 24 s on 16 vCPUs (Intel Xeon).", "RPBE single point, with a search for lower electronic states (8 atoms): 12 s on 16 vCPUs (AMD EPYC).", "rev-vdW-DF2 forces for phonopy's finite displacements, in the DFT code (56 atoms): 117 s on 16 vCPUs (AMD EPYC)."]}